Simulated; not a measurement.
{"formula": "Sr5Sb3F", "space_group": "I4/mcm", "property": "Seebeck coefficient against doping and temperature", "of": {"carriers": "holes"}, "method": {"name": "Boltzmann equation at a constant relaxation time, on HSE06's bands with spin–orbit coupling, as our own script fitted them to its levels and r²SCAN's", "program": "The DFT code and BoltzTraP2 26.3.1", "known_error": "In our tests on 16 doped crystals with gaps under 1 eV in r²SCAN, it missed 66 measured coefficients by 20 μV/K in the median, and nine in ten by under 70."}, "notes": ["BoltzTraP2 interpolated the bands from 167 k-points that symmetry leaves distinct, and misses further points near the edges by about 2 meV.", "Each mass is that of one parabolic band with as many holes and the same conductivity or Seebeck coefficient. Those are of the holes alone, and count the undoped crystal's own among them.", "The values without an axis are for grains of all orientations side by side.", "While one sign of carrier conducts, the coefficient depends on how the relaxation time changes with energy, and not on its length. The second set of values has scattering in proportion to the density of states, which in doped crystals missed measurements by more, nearly always falling short, and sometimes had the wrong sign.", "Doping only moves the Fermi level in the static crystal's bands, which is crude at 10²¹ per cm³. Phonon drag and polarons are left out, and whether the crystal can be so doped or so heated isn't calculated.", "The remaining notes are on the crystal's structure and ground state.", "Without spin–orbit coupling, a narrow gap in r²SCAN+rVV10 of a compound of Sb, Te, Hg or Tl can be too wide as well as too narrow.", "With spin–orbit coupling a gap in r²SCAN+rVV10 is usually too narrow, so it needn't be nearer the real one than the gap without."], "caution": "Some of these results are doubtful; see the notes after them.", "values": {"net_doping_per_cm3": [1e+18, 1e+19, 1e+20, 1e+21], "seebeck_coefficient_microvolt_per_K": {"300 K": [362, 179, 64, 25], "600 K": [471, 279, 126, 47], "900 K": [516, 349, 177, 62]}, "seebeck_coefficient_with_scattering_by_density_of_states_microvolt_per_K": {"300 K": [297, 119, 14, -1], "600 K": [393, 201, 49, -1], "900 K": [447, 260, 89, 1]}, "seebeck_coefficient_by_axis_microvolt_per_K": {"a": {"300 K": [362, 179, 65, 25], "600 K": [471, 280, 127, 48], "900 K": [524, 350, 179, 63]}, "c": {"300 K": [364, 181, 54, 10], "600 K": [463, 269, 105, 19], "900 K": [414, 326, 150, 35]}}, "conductivity_over_relaxation_time_1e18_per_ohm_m_s": {"300 K": [0.091, 0.86, 6.1, 33], "600 K": [0.072, 0.7, 5.6, 32], "900 K": [0.061, 0.58, 5.0, 30]}, "conductivity_over_relaxation_time_by_axis_1e18_per_ohm_m_s": {"a": {"300 K": [0.13, 1.2, 8.5, 47], "600 K": [0.1, 0.98, 7.9, 46], "900 K": [0.085, 0.81, 7.0, 43]}, "c": {"300 K": [0.019, 0.18, 1.3, 4.1], "600 K": [0.015, 0.15, 1.1, 3.8], "900 K": [0.013, 0.11, 0.9, 3.5]}}, "undoped_seebeck_coefficient_microvolt_per_K": {"600 K": 96, "900 K": 24}, "undoped_seebeck_coefficient_with_scattering_by_density_of_states_microvolt_per_K": {"600 K": 605, "900 K": 384}, "undoped_seebeck_coefficient_by_axis_microvolt_per_K": {"a": {"600 K": 232, "900 K": 126}, "c": {"600 K": -595, "900 K": -489}}, "undoped_conductivity_over_relaxation_time_1e18_per_ohm_m_s": {"600 K": 0.00036, "900 K": 0.016}, "undoped_conductivity_over_relaxation_time_by_axis_1e18_per_ohm_m_s": {"a": {"600 K": 0.00045, "900 K": 0.02}, "c": {"600 K": 0.00018, "900 K": 0.0079}}, "undoped_carriers_of_each_sign_per_cm3": {"600 K": 2900000000000000.0, "900 K": 1.5e+17}, "fermi_level_below_the_valence_band_top_eV": {"300 K": [-0.04, 0.03, 0.17, 0.48], "600 K": [-0.15, -0.03, 0.14, 0.47], "900 K": [-0.29, -0.11, 0.1, 0.45]}, "conductivity_mass_in_electron_masses": {"300 K": [0.31, 0.33, 0.46, 0.86], "600 K": [0.39, 0.4, 0.5, 0.89], "900 K": [0.48, 0.49, 0.56, 0.95]}, "seebeck_mass_in_electron_masses": {"300 K": [0.36, 0.37, 0.47, 0.82], "600 K": [0.42, 0.43, 0.52, 0.78], "900 K": [0.49, 0.5, 0.56, 0.7]}, "highest_power_factor_over_relaxation_time_1e10_W_per_m_K2_s": {"300 K": 2.9, "600 K": 9.1, "900 K": 17}, "doping_at_that_power_factor_per_cm3": {"300 K": 2e+19, "600 K": 2e+20, "900 K": 3e+20}, "seebeck_coefficient_at_that_power_factor_microvolt_per_K": {"300 K": 136, "600 K": 96, "900 K": 125}, "with_a_coefficient_of_at_least_100_microvolt_per_K": {"highest_power_factor_over_relaxation_time_1e10_W_per_m_K2_s": {"600 K": 9.1}, "doping_at_that_power_factor_per_cm3": {"600 K": 2e+20}, "seebeck_coefficient_at_that_power_factor_microvolt_per_K": {"600 K": 101}}, "gap_of_these_bands_eV": 0.99}, "structure": {"cell": {"a": 8.93, "c": 14.608}, "sites": [["Sr", "4c", 0, 0, 0], ["Sr", "16l", 0.1497, 0.6497, 0.1412], ["Sb", "4a", 0, 0, 0.25], ["Sb", "8h", 0.3454, 0.8454, 0], ["F", "4b", 0, 0.5, 0.25]], "relaxed_in": "r²SCAN+rVV10", "starting_structure": "a guess, made by putting other elements into another crystal's structure, and relaxing or resizing it with learned potentials"}, "ground_state": {"method": "r²SCAN+rVV10", "program": "dft", "energy_above_hull_meV_per_atom": 0, "magnetic_order": "none"}, "notes_on_the_results": {"notes": ["The bands are r²SCAN's, corrected by a fit to HSE06's own levels at 34 k-points. Near the edges the fit misses a point that is left out of it by about 7 meV, on average.", "The bands have a gap of 0.99 eV, against a gap of 0.82 eV in r²SCAN with spin–orbit coupling. HSE06 was made self-consistent on a thin k-mesh, which can widen a narrow gap by about 0.05 eV.", "Within 0.3 eV of their top, the valence bands have maxima at Γ (one valley) and at Γ (one valley, 0.28 eV lower).", "The undoped crystal's own electrons and holes change the coefficient by 10 μV/K or more up to 10¹⁸ per cm³ at 900 K, and the second set's often at heavier doping and lower temperature too. Those values hang on the gap, and on giving electrons and holes the same relaxation time.", "The undoped values hang on the gap, and the coefficient above all on the assumption that electrons and holes have the same relaxation time. At 600 K they hold only for a perfect crystal, since a real one's defects can outnumber so few carriers. At 300 K the gap is too wide for the sums to give them.", "The highest power factor is sought among the dopings of 10¹⁷ to 10²¹ per cm³ that give the coefficient the carriers' own sign, and leave the Fermi level within 0.5 eV of the gap. At 600 K its coefficient is under 100 μV/K in size, so the carriers' own conduction of heat would leave a poor thermoelectric."]}, "run_times": {"this_property": ["r²SCAN single point, 2 runs (18 atoms): 16 s (16 k-points) and 25 s (75 k-points) on 4 vCPUs (AMD EPYC).", "r²SCAN single point with band energies (18 atoms, 16 k-points, bands at 37 k-points): 14 s on 16 vCPUs (AMD EPYC).", "r²SCAN single point with band energies (18 atoms, 16 k-points, bands at 14 k-points): 20 s on 4 vCPUs (AMD EPYC).", "r²SCAN+SOC single point with band energies, 8 runs (18 atoms, 16 k-points): from 12 s (bands at 12 k-points) to 98 s (bands at 45 k-points) on 16 vCPUs, summing to 6.0 min.", "Gaussian-process model of a hybrid's correction to the bands, 3 runs: 1 s each on 4 vCPUs (AMD EPYC), summing to 3 s.", "HSE06+SOC single point with band energies, 4 runs (18 atoms, 2×2×2 k-mesh, light settings): from 73 s (bands at 6 k-points) to 1.8 min (bands at 9 k-points) on 32 vCPUs (Intel Xeon), summing to 6.1 min.", "BoltzTraP2, band interpolation and Boltzmann transport (18 atoms, 13 bands, 167 irreducible k-points): 4 s on 4 vCPUs (AMD EPYC).", "BoltzTraP2, band interpolation and search for valleys (18 atoms, 13 bands, 167 irreducible k-points): 3 s on 4 vCPUs (AMD EPYC).", "Together these used 5.0 vCPU-hours."]}}